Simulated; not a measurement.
{"material": "Pnma NiSi(011) on P-3m1 ZrSe₂(0001)", "family": "metals on semiconductors and insulators", "design": {"substrate": "ZrSe2", "film": "NiSi", "fit": 1}, "method": "One abrupt interface between two stoichiometric slabs in vacuum, at 0 K, with the film strained to the substrate. Indices are on the axes of each space group's standard setting. Each crystal was relaxed beforehand in r²SCAN+rVV10 in VASP. The learned potential PET-MAD ranked its faces and endings, and with D3 chose the arrangement, and but for magnetic metals and some other magnets set the film's thinning and inner displacements and each slab's far face, which DFT holds as they are. r²SCAN+rVV10 in our DFT code (PAW, 480 eV, dipole correction) relaxed up to 6 Å on each side of the interface, and the same atoms of each slab alone, for up to three pairs of endings. The values are those of the pair with the highest work of separation less the cost of its two cuts, which is the potential's less what the bare slabs gain in DFT. Band edges are those of the unstrained bulk crystals in HSE06, plus any spin–orbit shift from r²SCAN in VASP, lined up by the atoms' potentials in each slab's middle, and followed to the interface along any field there.", "check_against_measurements": {"summary": "The barriers were compared with published measurements on 249 pairs, whatever face was measured and with a pair's two barriers related by its measured gap, and were 0.45 eV off for electrons and 0.53 for holes (root mean square), with the largest misses on wide gaps. Their differences between two substrates under one metal beat predicting none, though for electrons only narrowly without the gaps of over 5 eV, but those between two metals on one substrate didn't: they were 0.44 eV off against 0.38, though 70% of those measured at 0.2 eV or more had the right sign. The works were compared with those of 62 pairs, mostly from liquid drops on ceramics or glass and then raised by 28% (the median by which the solid metals' calculated surface energies exceed their liquids' measured surface tensions), and were 0.76 J/m² too high on average, most of all on nitrides, SiC and diamond, and their differences were worse than predicting none (1.04 against 0.54 J/m²). The dipole is unchecked. Where two metals' barriers were calculated to differ by 0.65 eV or more, the measured difference was typically a third of that, so a ranking of metals is the calculation's, and may not hold in real contacts. The 25 electron barriers that were calculated at 0.6 eV or less, with 1.5 eV or more for holes, were 0.5 eV too low on average. About a fifth of the library was added after this comparison: most of its magnets, ordered alloys and semimetals, every crystal of over 24 atoms, and those with Pr, Nd or a noble gas. Eleven electron barriers with those metals, seven of them Cr's, were then 0.77 eV off, or 0.43 without Cr on BN, which was 2.2 eV too low. Three more were stopped unfinished.", "properties": {"electron barrier": {"bar": "missed, with an error in a change of substrate of 0.63 eV, against a bar of 0.40 and 1.31 for predicting no change", "least_change_taken_as_resolved": "0.65 eV"}, "hole barrier": {"bar": "missed, with an error in a change of substrate of 0.80 eV, against a bar of 0.40 and 1.71 for predicting no change", "least_change_taken_as_resolved": "0.8 eV"}}, "failed": {"a barrier's change between two metals on one substrate": "an error of 0.44 eV, against a bar of 0.40 and 0.38 for predicting no change", "work of separation": "an error in a change of 1.04 J/m², against a bar of 0.45 and 0.54 for predicting no change"}}, "known_limit": "Against measurements of liquid metals on crystals with a gap, this method's works of separation did worse than predicting no change. They are those of ideal, clean faces, and can be many times the measured ones, above all on diamond, SiC and nitrides.", "warnings": ["Nothing tests how far the two crystals would react in time, or whether this interface could be grown. Other faces, endings or oxygen contents can give very different values."], "caution": "Some of these results are doubtful; see the notes after them.", "substrate": {"formula": "ZrSe2", "space_group": "P-3m1", "lattice_lengths_A": [3.796, 3.796, 6.192], "face": "(0001)", "cells_in_the_ending": 1, "outer_planes_before_relaxing": "Se, Zr at 1.6 Å", "on_the_relaxed_bare_face": "each element's outermost atom lies at a depth of 0.0 Å for Se and 1.6 Å for Zr", "hse06_gap_eV": 0.85, "r2scan_rvv10_gap_without_spin_orbit_coupling_eV": 0.6, "spin_orbit_coupling_included": true, "bare_ionisation_energy_eV": 5.94, "bare_electron_affinity_eV": 5.1}, "film": {"formula": "NiSi", "space_group": "Pnma", "lattice_lengths_A": [5.109, 3.329, 5.567], "face": "(011)", "cells_in_the_ending": 1, "outer_planes_before_relaxing": "Si₂, Ni₂ at 0.8 Å, Ni₂ at 1.1 Å, Si₂ at 1.9 Å", "on_the_relaxed_bare_face": "each element's outermost atom lies at a depth of 0.0 Å for Si and 0.8 Å for Ni", "note": "The lattice lengths are the unstrained crystal's, and the bare levels the strained film's.", "bare_work_function_eV": 4.76}, "fit": "3 cells of NiSi(011) on 8 of ZrSe₂(0001), with [01-1] along [1-100], in 99.8 Å² and 216 atoms; the film is strained by +1.4% and −0.9% in the plane and +0.2% along its normal", "values": {"electron_barrier_eV": 0.15, "hole_barrier_eV": 0.7, "work_of_separation_J_per_m2": 0.72, "shortest_distance_across_A": 2.39, "interface_dipole_eV": -0.49}, "standard_errors": {"electron_barrier_eV": 0.2, "hole_barrier_eV": 0.2, "interface_dipole_eV": 0.2}, "definitions": {"electron_barrier_eV": "The substrate's conduction edge less the Fermi level.", "hole_barrier_eV": "The Fermi level less the substrate's valence edge.", "work_of_separation_J_per_m2": "The energy to part the interface into two relaxed slabs, with the film still strained.", "shortest_distance_across_A": "The shortest distance between an atom of the substrate and one of the film.", "interface_dipole_eV": "How far joining raises the film's levels against the substrate's, from where a common vacuum level puts them.", "standard_errors": "Rough allowances for tied endings, a field in a slab, charge in r²SCAN's bands or a semimetal's gap on the k-mesh. They aren't statistical, and leave out the method's own error."}, "search": ["the learned potential PET-MAD, with D3's dispersion, relaxed 32 placings, and has a work of separation of 0.90 J/m² for this one", "ZrSe₂ ends, before relaxing and in one cell of its face, in Se, Zr at 1.6 Å", "NiSi ends, before relaxing and in one cell of its face, in Si₂, Ni₂ at 0.8 Å, Ni₂ at 1.1 Å, Si₂ at 1.9 Å"], "other_endings": [], "bonding": "shortest distance across 2.39 Å (Si–Se, the film's atom first); contacts within 1.17 times their covalent radii and 0.7 Å of both atoms' shortest: Si–Se 4.0 per nm² at 2.39–2.44 Å", "structure": {"cell_A": [[0.0, 6.575, 0.0], [-15.184, 0.0, 0.0], [0.0, 0.0, 50.4]], "symbols": "Se Zr Se Se Zr Se Se Zr Se Se Zr Se Se Zr Se Se Zr Se Se Zr Se Se Zr Se Se Zr Se Se Zr Se Se Zr Se Se Zr Se Se Zr Se Se Zr Se Se Zr Se Se Zr Se Se Zr Se Se Zr Se Se Zr Se Se Zr Se Se Zr Se Se Zr Se Se Zr Se Se Zr Se Se Zr Se Se Zr Se Se Zr Se Se Zr Se Se Zr Se Se Zr Se Se Zr Se Se Zr Se Si Si Ni Ni Ni Ni Si Si Si Si Ni Ni Ni Ni Si Si Si Si Ni Ni Ni Ni Si Si Si Si Ni Ni Ni Ni Si Si Si Si Ni Ni Ni Ni Si Si Si Si Ni Ni Ni Ni Si Si Si Si Ni Ni Ni Ni Si Si Si Si Ni Ni Ni Ni Si Si Si Si Ni Ni Ni Ni Si Si Si Si Ni Ni Ni Ni Si Si Si Si Ni Ni Ni Ni Si Si Si Si Ni Ni Ni Ni Si Si Si Si Ni Ni Ni Ni Si Si Si Si Ni Ni Ni Ni Si Si Si Si Ni Ni Ni Ni Si Si", "substrate_atoms": 96, "positions_from_the_learned_potential_A": [[-9.49, 1.1, 6.78], [-11.39, 6.57, 8.34], [-11.39, 2.19, 9.9], [-9.49, 1.1, 12.92], [-11.39, 0.0, 14.48], [-11.39, 2.19, 16.05], [-9.49, 1.1, 19.11], [-11.39, 0.0, 20.68], [-11.39, 2.19, 22.24], [-9.52, 1.16, 25.12], [-11.33, 6.55, 26.68], [-11.28, 2.19, 28.31], [-11.39, 4.38, 6.78], [-13.29, 3.28, 8.34], [-13.29, 5.48, 9.9], [-11.39, 4.38, 12.92], [-13.29, 3.29, 14.48], [-13.29, 5.48, 16.05], [-11.39, 4.38, 19.11], [-13.29, 3.29, 20.68], [-13.29, 5.48, 22.24], [-11.41, 4.37, 25.16], [-13.22, 3.36, 26.8], [-13.12, 5.48, 28.47], [-5.69, 1.1, 6.78], [-7.6, 6.57, 8.34], [-7.59, 2.19, 9.9], [-5.69, 1.1, 12.92], [-7.59, 0.0, 14.48], [-7.59, 2.19, 16.05], [-5.69, 1.1, 19.11], [-7.59, 0.0, 20.68], [-7.59, 2.19, 22.24], [-5.67, 1.08, 25.16], [-7.69, 0.09, 26.68], [-7.62, 2.26, 28.33], [-7.59, 4.38, 6.78], [-9.49, 3.28, 8.34], [-9.49, 5.48, 9.9], [-7.59, 4.38, 12.92], [-9.49, 3.29, 14.48], [-9.49, 5.48, 16.05], [-7.59, 4.38, 19.11], [-9.49, 3.29, 20.68], [-9.49, 5.48, 22.24], [-7.57, 4.45, 25.12], [-9.4, 3.37, 26.68], [-9.47, 5.54, 28.33], [-1.9, 1.1, 6.78], [-3.8, 6.57, 8.34], [-3.8, 2.19, 9.9], [-1.9, 1.1, 12.92], [-3.8, 0.0, 14.48], [-3.8, 2.19, 16.05], [-1.9, 1.1, 19.11], [-3.8, 0.0, 20.68], [-3.8, 2.19, 22.24], [-1.86, 1.04, 25.32], [-3.87, 0.07, 26.8], [-3.97, 2.19, 28.48], [-3.79, 4.38, 6.78], [-5.7, 3.28, 8.34], [-5.7, 5.48, 9.9], [-3.8, 4.38, 12.92], [-5.69, 3.29, 14.48], [-5.69, 5.48, 16.05], [-3.8, 4.38, 19.11], [-5.69, 3.29, 20.68], [-5.69, 5.48, 22.24], [-3.78, 4.42, 25.26], [-5.75, 3.27, 26.68], [-5.81, 5.48, 28.31], [-13.28, 1.1, 6.78], [-0.0, 6.57, 8.34], [-0.0, 2.19, 9.9], [-13.29, 1.1, 12.92], [0.0, 0.0, 14.48], [-0.0, 2.19, 16.05], [-13.29, 1.1, 19.11], [0.0, 0.0, 20.68], [-0.0, 2.19, 22.24], [-13.31, 1.13, 25.27], [-15.06, 6.51, 26.82], [-0.0, 2.17, 28.41], [-15.18, 4.38, 6.78], [-1.9, 3.28, 8.34], [-1.9, 5.48, 9.9], [-15.18, 4.38, 12.92], [-1.9, 3.29, 14.48], [-1.9, 5.48, 16.05], [-15.18, 4.38, 19.11], [-1.9, 3.29, 20.68], [-1.9, 5.48, 22.24], [-0.04, 4.33, 25.33], [-2.03, 3.22, 26.82], [-1.9, 5.46, 28.4], [-3.88, 2.22, 43.62], [-3.09, 5.51, 43.62], [-4.75, 4.19, 42.9], [-7.28, 0.9, 42.9], [-4.69, 0.28, 42.66], [-2.28, 3.57, 42.66], [-5.68, 2.23, 41.98], [-6.35, 5.52, 41.98], [-3.82, 3.73, 40.91], [-3.15, 0.44, 40.91], [-4.8, 5.67, 40.18], [-7.23, 2.39, 40.18], [-4.72, 1.83, 39.85], [-2.25, 5.12, 39.85], [-5.67, 3.77, 39.07], [-6.36, 0.49, 39.07], [-3.84, 5.39, 38.12], [-3.13, 2.11, 38.12], [-4.79, 0.78, 37.34], [-7.24, 4.06, 37.34], [-4.71, 3.49, 37.0], [-2.26, 0.2, 37.0], [-5.66, 5.45, 36.22], [-6.37, 2.17, 36.22], [-3.84, 0.51, 35.27], [-3.16, 3.8, 35.28], [-4.8, 2.46, 34.49], [-7.27, 5.73, 34.43], [-4.72, 5.19, 34.15], [-2.27, 1.89, 34.18], [-5.7, 0.56, 33.46], [-6.39, 3.83, 33.41], [-3.8, 2.02, 32.43], [-3.12, 5.3, 32.39], [-4.79, 3.97, 31.75], [-7.16, 0.68, 31.63], [-4.7, 0.07, 31.55], [-2.22, 3.35, 31.52], [-5.49, 2.04, 30.69], [-6.29, 5.33, 30.68], [-8.94, 2.22, 43.62], [-8.15, 5.51, 43.62], [-9.81, 4.19, 42.9], [-12.34, 0.9, 42.9], [-9.75, 0.28, 42.66], [-7.35, 3.57, 42.66], [-10.74, 2.23, 41.98], [-11.41, 5.52, 41.98], [-8.88, 3.73, 40.91], [-8.22, 0.44, 40.91], [-9.86, 5.67, 40.18], [-12.29, 2.39, 40.18], [-9.78, 1.83, 39.85], [-7.31, 5.12, 39.85], [-10.73, 3.77, 39.07], [-11.42, 0.49, 39.07], [-8.9, 5.39, 38.12], [-8.2, 2.11, 38.12], [-9.85, 0.78, 37.34], [-12.3, 4.06, 37.34], [-9.78, 3.49, 37.0], [-7.32, 0.2, 37.0], [-10.72, 5.45, 36.22], [-11.43, 2.17, 36.22], [-8.89, 0.5, 35.26], [-8.21, 3.79, 35.26], [-9.83, 2.44, 34.43], [-12.3, 5.75, 34.49], [-9.75, 5.18, 34.15], [-7.35, 1.89, 34.15], [-10.71, 0.54, 33.41], [-11.4, 3.85, 33.46], [-8.86, 2.03, 32.26], [-8.23, 5.31, 32.27], [-9.93, 3.97, 31.63], [-12.31, 0.69, 31.75], [-9.85, 0.06, 31.35], [-7.24, 3.35, 31.34], [-10.8, 2.04, 30.68], [-11.61, 5.33, 30.69], [-14.0, 2.22, 43.62], [-13.21, 5.51, 43.62], [-14.88, 4.19, 42.9], [-2.22, 0.9, 42.9], [-14.81, 0.28, 42.66], [-12.41, 3.57, 42.66], [-0.62, 2.23, 41.98], [-1.29, 5.52, 41.98], [-13.94, 3.73, 40.91], [-13.28, 0.44, 40.91], [-14.92, 5.67, 40.18], [-2.17, 2.39, 40.18], [-14.84, 1.83, 39.85], [-12.37, 5.12, 39.85], [-0.61, 3.77, 39.07], [-1.3, 0.49, 39.07], [-13.96, 5.39, 38.12], [-13.26, 2.11, 38.12], [-14.91, 0.78, 37.34], [-2.18, 4.06, 37.34], [-14.84, 3.49, 37.0], [-12.38, 0.2, 37.0], [-0.6, 5.45, 36.22], [-1.31, 2.17, 36.22], [-13.94, 0.52, 35.28], [-13.25, 3.8, 35.27], [-14.9, 2.46, 34.5], [-2.2, 5.74, 34.5], [-14.82, 5.18, 34.18], [-12.38, 1.9, 34.15], [-0.62, 0.55, 33.49], [-1.29, 3.84, 33.49], [-13.98, 2.02, 32.39], [-13.29, 5.31, 32.43], [-14.96, 3.98, 31.72], [-2.13, 0.69, 31.72], [-14.88, 0.06, 31.52], [-12.39, 3.36, 31.54], [-0.57, 2.04, 30.71], [-1.34, 5.33, 30.72]], "relaxed_positions_A": [[-9.49, 1.1, 6.78], [-11.39, 6.57, 8.34], [-11.39, 2.19, 9.9], [-9.49, 1.1, 12.92], [-11.39, 0.0, 14.48], [-11.39, 2.19, 16.05], [-9.49, 1.1, 19.11], [-11.39, 0.0, 20.68], [-11.39, 2.19, 22.24], [-9.53, 1.13, 25.1], [-11.33, 6.55, 26.68], [-11.25, 2.17, 28.32], [-11.39, 4.38, 6.78], [-13.29, 3.28, 8.34], [-13.29, 5.48, 9.9], [-11.39, 4.38, 12.92], [-13.29, 3.29, 14.48], [-13.29, 5.48, 16.05], [-11.39, 4.38, 19.11], [-13.29, 3.29, 20.68], [-13.29, 5.48, 22.24], [-11.42, 4.36, 25.15], [-13.19, 3.33, 26.8], [-13.11, 5.45, 28.46], [-5.69, 1.1, 6.78], [-7.6, 6.57, 8.34], [-7.59, 2.19, 9.9], [-5.69, 1.1, 12.92], [-7.59, 0.0, 14.48], [-7.59, 2.19, 16.05], [-5.69, 1.1, 19.11], [-7.59, 0.0, 20.68], [-7.59, 2.19, 22.24], [-5.66, 1.08, 25.15], [-7.67, 0.09, 26.66], [-7.62, 2.21, 28.29], [-7.59, 4.38, 6.78], [-9.49, 3.28, 8.34], [-9.49, 5.48, 9.9], [-7.59, 4.38, 12.92], [-9.49, 3.29, 14.48], [-9.49, 5.48, 16.05], [-7.59, 4.38, 19.11], [-9.49, 3.29, 20.68], [-9.49, 5.48, 22.24], [-7.56, 4.42, 25.1], [-9.41, 3.37, 26.66], [-9.46, 5.49, 28.29], [-1.9, 1.1, 6.78], [-3.8, 6.57, 8.34], [-3.8, 2.19, 9.9], [-1.9, 1.1, 12.92], [-3.8, 0.0, 14.48], [-3.8, 2.19, 16.05], [-1.9, 1.1, 19.11], [-3.8, 0.0, 20.68], [-3.8, 2.19, 22.24], [-1.86, 1.02, 25.34], [-3.89, 0.04, 26.79], [-3.98, 2.16, 28.46], [-3.79, 4.38, 6.78], [-5.7, 3.28, 8.34], [-5.7, 5.48, 9.9], [-3.8, 4.38, 12.92], [-5.69, 3.29, 14.48], [-5.69, 5.48, 16.05], [-3.8, 4.38, 19.11], [-5.69, 3.29, 20.68], [-5.69, 5.48, 22.24], [-3.75, 4.4, 25.27], [-5.76, 3.26, 26.68], [-5.83, 5.46, 28.32], [-13.28, 1.1, 6.78], [-0.0, 6.57, 8.34], [-0.0, 2.19, 9.9], [-13.29, 1.1, 12.92], [0.0, 0.0, 14.48], [0.0, 2.19, 16.05], [-13.29, 1.1, 19.11], [0.0, 0.0, 20.68], [0.0, 2.19, 22.24], [-13.33, 1.11, 25.28], [-15.07, 6.48, 26.85], [0.02, 2.16, 28.43], [-15.18, 4.38, 6.78], [-1.9, 3.28, 8.34], [-1.9, 5.48, 9.9], [-15.18, 4.38, 12.92], [-1.9, 3.29, 14.48], [-1.9, 5.48, 16.05], [-15.18, 4.38, 19.11], [-1.9, 3.29, 20.68], [-1.9, 5.48, 22.24], [-0.05, 4.31, 25.34], [-2.01, 3.19, 26.85], [-1.92, 5.45, 28.43], [-3.88, 2.19, 43.7], [-3.09, 5.48, 43.7], [-4.75, 4.16, 42.98], [-7.28, 0.87, 42.98], [-4.69, 0.25, 42.75], [-2.29, 3.54, 42.74], [-5.68, 2.2, 42.06], [-6.35, 5.49, 42.06], [-3.82, 3.7, 40.99], [-3.16, 0.41, 40.99], [-4.8, 5.64, 40.26], [-7.23, 2.36, 40.26], [-4.72, 1.8, 39.93], [-2.25, 5.09, 39.93], [-5.67, 3.74, 39.15], [-6.36, 0.46, 39.15], [-3.84, 5.36, 38.2], [-3.14, 2.07, 38.2], [-4.79, 0.75, 37.42], [-7.24, 4.03, 37.42], [-4.72, 3.46, 37.08], [-2.26, 0.17, 37.08], [-5.66, 5.42, 36.3], [-6.37, 2.14, 36.3], [-3.84, 0.5, 35.34], [-3.15, 3.79, 35.35], [-4.8, 2.46, 34.56], [-7.26, 5.74, 34.49], [-4.71, 5.17, 34.22], [-2.27, 1.88, 34.24], [-5.69, 0.55, 33.5], [-6.37, 3.84, 33.47], [-3.81, 2.05, 32.47], [-3.11, 5.34, 32.44], [-4.79, 4.01, 31.75], [-7.17, 0.71, 31.67], [-4.71, 0.1, 31.56], [-2.22, 3.39, 31.54], [-5.51, 2.07, 30.73], [-6.3, 5.35, 30.7], [-8.94, 2.19, 43.7], [-8.15, 5.48, 43.7], [-9.82, 4.16, 42.98], [-12.34, 0.87, 42.98], [-9.75, 0.25, 42.75], [-7.35, 3.54, 42.74], [-10.74, 2.2, 42.06], [-11.42, 5.49, 42.06], [-8.88, 3.7, 40.99], [-8.22, 0.41, 40.99], [-9.86, 5.64, 40.26], [-12.29, 2.36, 40.26], [-9.78, 1.8, 39.93], [-7.31, 5.09, 39.93], [-10.73, 3.74, 39.15], [-11.42, 0.46, 39.15], [-8.9, 5.36, 38.2], [-8.2, 2.07, 38.2], [-9.85, 0.75, 37.42], [-12.31, 4.03, 37.42], [-9.78, 3.46, 37.08], [-7.32, 0.17, 37.08], [-10.72, 5.42, 36.3], [-11.44, 2.14, 36.3], [-8.89, 0.51, 35.32], [-8.2, 3.79, 35.32], [-9.83, 2.45, 34.49], [-12.3, 5.74, 34.56], [-9.76, 5.17, 34.2], [-7.34, 1.89, 34.2], [-10.73, 0.55, 33.47], [-11.41, 3.84, 33.5], [-8.88, 2.05, 32.33], [-8.21, 5.34, 32.33], [-9.93, 4.0, 31.66], [-12.31, 0.72, 31.75], [-9.86, 0.09, 31.44], [-7.24, 3.38, 31.44], [-10.8, 2.06, 30.7], [-11.59, 5.36, 30.73], [-14.0, 2.19, 43.7], [-13.21, 5.48, 43.7], [-14.88, 4.16, 42.98], [-2.22, 0.87, 42.98], [-14.81, 0.25, 42.75], [-12.41, 3.54, 42.74], [-0.62, 2.2, 42.06], [-1.29, 5.49, 42.06], [-13.94, 3.7, 40.99], [-13.28, 0.41, 40.99], [-14.93, 5.64, 40.26], [-2.17, 2.36, 40.26], [-14.85, 1.8, 39.93], [-12.37, 5.09, 39.93], [-0.61, 3.74, 39.15], [-1.3, 0.46, 39.15], [-13.96, 5.36, 38.2], [-13.26, 2.07, 38.2], [-14.91, 0.75, 37.42], [-2.18, 4.03, 37.42], [-14.84, 3.46, 37.08], [-12.38, 0.17, 37.08], [-0.6, 5.42, 36.3], [-1.31, 2.14, 36.3], [-13.95, 0.5, 35.35], [-13.26, 3.79, 35.34], [-14.9, 2.45, 34.57], [-2.19, 5.74, 34.56], [-14.83, 5.16, 34.24], [-12.38, 1.89, 34.22], [-0.62, 0.54, 33.53], [-1.29, 3.83, 33.53], [-13.98, 2.05, 32.44], [-13.29, 5.34, 32.47], [-14.96, 4.01, 31.73], [-2.14, 0.73, 31.73], [-14.88, 0.1, 31.54], [-12.39, 3.39, 31.56], [-0.57, 2.08, 30.74], [-1.34, 5.36, 30.74]], "largest_force_eV_per_A": 0.015}, "notes_on_the_results": {"warnings": ["The Fermi level has reached r²SCAN's own conduction band, whose carriers hold it back, so the barriers are less sure. The edges are read just behind the relaxed atoms."]}, "run_times": ["structure search with the learned potential PET-MAD and D3 (216 atoms): 236 s on 16 vCPUs (AMD EPYC).", "r²SCAN+rVV10 potentials and edges of a bulk crystal in our DFT code (3 atoms): 6 s on 16 vCPUs (AMD EPYC).", "HSE06 band edges of a bulk crystal in our DFT code (3 atoms): 7 s on 16 vCPUs (AMD EPYC).", "r²SCAN+rVV10 relaxation of a slab in our DFT code, 3 runs (96 to 216 atoms): 107 to 3,100 s each on 16 vCPUs (Intel Xeon).", "r²SCAN+rVV10 single point of a slab in our DFT code (216 atoms): 332 s on 60 vCPUs (AMD EPYC).", "r²SCAN+rVV10 single point of a slab in our DFT code, 2 runs (96 to 120 atoms): 122 to 174 s each on 16 vCPUs (AMD EPYC, Intel Xeon)."]}